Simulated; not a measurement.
{"material": "Fd-3m La₂Hf₂O₇(110) on P6₃/mmc LiO(11-20)", "family": "junctions of semiconductors and insulators", "design": {"substrate": "LiO", "film": "La2Hf2O7", "fit": 1}, "method": "One abrupt interface between two stoichiometric slabs in vacuum, at 0 K, with the film strained to the substrate. Indices are on the axes of each space group's standard setting. Each crystal was relaxed beforehand in r²SCAN+rVV10 in VASP. The learned potential PET-MAD ranked its faces and endings, and with D3 chose the arrangement, and but for magnetic metals and some other magnets set the film's thinning and inner displacements and each slab's far face, which DFT holds as they are. r²SCAN+rVV10 in our DFT code (PAW, 480 eV, dipole correction) relaxed up to 6 Å on each side of the interface, and the same atoms of each slab alone, for up to three pairs of endings. The values are those of the pair with the highest work of separation less the cost of its two cuts, which is the potential's less what the bare slabs gain in DFT. Band edges are those of the unstrained bulk crystals in HSE06, plus any spin–orbit shift from r²SCAN in VASP, lined up by the atoms' potentials in each slab's middle, and followed to the interface along any field there.", "check_against_measurements": {"summary": "The valence offsets were compared with published measurements on 103 pairs, whatever face was measured, and the conduction offsets on 40, many of them derived from measured gaps. They were 0.91 and 0.93 eV off (root mean square). Half of the valence offsets were within 0.38 eV, but 19 missed by over 1 eV, and the worst by 3.9 eV. Sorted afterwards, those with a face that is said to be made neutral by a partly filled plane, or with a warning of a field, did no better than predicting no change, and those with a gap of over 6 eV were about 1.2 eV off. The work and the dipole are unchecked. About a fifth of the library was added after this comparison: most of its magnets, ordered alloys and semimetals, every crystal of over 24 atoms, and those with Pr, Nd or a noble gas.", "properties": {"valence offset": {"bar": "missed, with a mean error in a change of 0.92 eV, against a bar of 0.35 and 1.76 for predicting no change", "least_change_taken_as_resolved": "0.95 eV"}, "conduction offset": {"bar": "missed, with a mean error in a change of 0.70 eV, against a bar of 0.35 and 1.42 for predicting no change", "least_change_taken_as_resolved": "0.95 eV"}}}, "known_limit": "Our DFT code often warns that a k-mesh, which is shifted off Γ, lacks the crystal's symmetry. For 107 bulk crystals with that warning, the HSE06 gaps were within 0.1 eV of VASP's. Its effect on the slabs is untested.", "warnings": ["Nothing tests how far the two crystals would react in time, or whether this interface could be grown. Other faces, endings or oxygen contents can give very different values."], "caution": "Some of these results are doubtful; see the notes after them.", "substrate": {"formula": "LiO", "space_group": "P6_3/mmc", "lattice_lengths_A": [3.1, 3.1, 7.562], "face": "(11-20)", "cells_in_the_ending": 1, "outer_planes_before_relaxing": "Li₄O₄, Li₄O₄ at 1.6 Å", "on_the_relaxed_bare_face": "each element's outermost atom lies at a depth of 0.0 Å for Li and 0.1 Å for O", "hse06_gap_eV": 4.36, "r2scan_rvv10_gap_without_spin_orbit_coupling_eV": 2.72, "spin_orbit_coupling_included": false, "bare_ionisation_energy_eV": 6.09, "bare_electron_affinity_eV": 1.73}, "film": {"formula": "La2Hf2O7", "space_group": "Fd-3m", "lattice_lengths_A": [10.736, 10.736, 10.736], "face": "(110)", "cells_in_the_ending": 1, "outer_planes_before_relaxing": "O₂, LaHf at 0.3 Å, O₂ at 0.7 Å, La₂Hf₂O₆ at 2.2 Å (the cut goes through a plane of O₄, and leaves it partly filled, with O₂)", "on_the_relaxed_bare_face": "each element's outermost atom lies at a depth of 0.0 Å for O, 0.2 Å for La and 0.3 Å for Hf", "note": "The lattice lengths are the unstrained crystal's, and the bare levels the strained film's.", "hse06_gap_eV": 5.9, "r2scan_rvv10_gap_without_spin_orbit_coupling_eV": 4.76, "spin_orbit_coupling_included": true, "bare_ionisation_energy_eV": 6.68, "bare_electron_affinity_eV": 0.77}, "fit": "1 cell of La₂Hf₂O₇(110) on 2 of LiO(11-20), with [1-10] along [0001], in 81.2 Å² and 286 atoms; the film is strained by +0.0% and −0.4% in the plane and +0.2% along its normal", "values": {"valence_offset_eV": -0.91, "conduction_offset_eV": 0.63, "work_of_separation_J_per_m2": 0.91, "shortest_distance_across_A": 1.85, "interface_dipole_eV": -0.32, "alignment": "straddling (type I), with the lower conduction edge in LiO and the higher valence edge in LiO"}, "standard_errors": {}, "definitions": {"valence_offset_eV": "The film's valence edge less the substrate's.", "conduction_offset_eV": "The film's conduction edge less the substrate's.", "work_of_separation_J_per_m2": "The energy to part the interface into two relaxed slabs, with the film still strained.", "shortest_distance_across_A": "The shortest distance between an atom of the substrate and one of the film.", "interface_dipole_eV": "How far joining raises the film's levels against the substrate's, from where a common vacuum level puts them."}, "search": ["the learned potential PET-MAD, with D3's dispersion, relaxed 32 placings, and has a work of separation of 1.03 J/m² for this one", "LiO ends, before relaxing and in one cell of its face, in Li₄O₄, Li₄O₄ at 1.6 Å", "La₂Hf₂O₇ ends, before relaxing and in one cell of its face, in O₂, LaHf at 0.3 Å, O₂ at 0.7 Å, La₂Hf₂O₆ at 2.2 Å (the cut goes through a plane of O₄, and leaves it partly filled, with O₂)"], "other_endings": [], "bonding": "shortest distance across 1.85 Å (O–Li, the film's atom first); contacts within 1.17 times their covalent radii and 0.7 Å of both atoms' shortest: O–Li 7.4 per nm² at 1.85–2.13 Å, Hf–O 1.2 per nm² at 2.22 Å, La–O 4.9 per nm² at 2.43–2.67 Å, Hf–Li 1.2 per nm² at 2.79 Å", "structure": {"cell_A": [[0.0, 7.562, 0.0], [-10.74, 0.0, 0.0], [0.0, 0.0, 50.4]], "symbols": "Li Li Li Li O O O O Li Li Li Li O O O O Li Li Li Li O O O O Li Li Li Li O O O O Li Li Li Li O O O O Li Li Li Li O O O O Li Li Li Li O O O O Li Li Li Li O O O O Li Li Li Li O O O O Li Li Li Li O O O O Li Li Li Li O O O O Li Li Li Li O O O O Li Li Li Li O O O O Li Li Li Li O O O O Li Li Li Li O O O O Li Li Li Li O O O O Li Li Li Li O O O O Li Li Li Li O O O O Li Li Li Li O O O O Li Li Li Li O O O O Li Li Li Li O O O O Li Li Li Li O O O O O O La Hf O O La La Hf Hf O O O O O O O O O O La La Hf Hf O O O O La La Hf Hf O O O O O O O O O O La La Hf Hf O O O O La La Hf Hf O O O O O O O O O O La La Hf Hf O O O O La La Hf Hf O O O O O O O O O O La La Hf Hf O O O O La La Hf Hf O O O O O O O O La Hf O O", "substrate_atoms": 176, "positions_from_the_learned_potential_A": [[-0.0, 0.0, 7.22], [-10.74, 3.78, 7.22], [-2.13, 1.89, 7.01], [-3.23, 5.67, 7.01], [-1.57, 4.91, 7.06], [-3.79, 2.65, 7.05], [-3.79, 1.13, 7.06], [-1.57, 6.43, 7.05], [-2.69, 0.0, 8.52], [-2.68, 3.78, 8.53], [-4.55, 1.89, 8.6], [-0.81, 5.67, 8.6], [-4.36, 4.91, 8.49], [-1.0, 2.65, 8.49], [-1.01, 1.13, 8.49], [-4.36, 6.43, 8.49], [-0.0, 0.0, 10.16], [-0.0, 3.78, 10.16], [-1.83, 1.89, 10.1], [-3.54, 5.67, 10.1], [-1.75, 4.91, 10.11], [-3.61, 2.66, 10.11], [-3.61, 1.13, 10.11], [-1.76, 6.44, 10.11], [-2.69, 0.0, 11.64], [-2.69, 3.78, 11.64], [-4.48, 1.89, 11.64], [-0.9, 5.67, 11.64], [-4.48, 4.9, 11.64], [-0.9, 2.66, 11.64], [-0.9, 1.12, 11.64], [-4.48, 6.44, 11.64], [-0.0, 0.0, 13.19], [-0.0, 3.78, 13.19], [-1.79, 1.89, 13.19], [-3.58, 5.67, 13.19], [-1.79, 4.9, 13.19], [-3.58, 2.66, 13.19], [-3.58, 1.12, 13.19], [-1.79, 6.44, 13.19], [-2.69, 0.0, 14.74], [-2.69, 3.78, 14.74], [-4.48, 1.89, 14.74], [-0.9, 5.67, 14.74], [-4.48, 4.9, 14.74], [-0.9, 2.66, 14.74], [-0.9, 1.12, 14.74], [-4.48, 6.44, 14.74], [-0.0, 0.0, 16.29], [-0.0, 3.78, 16.29], [-1.79, 1.89, 16.29], [-3.58, 5.67, 16.29], [-1.79, 4.9, 16.29], [-3.58, 2.66, 16.29], [-3.58, 1.12, 16.29], [-1.79, 6.44, 16.29], [-2.69, 0.0, 17.84], [-2.69, 3.78, 17.84], [-4.48, 1.89, 17.84], [-0.9, 5.67, 17.84], [-4.48, 4.9, 17.84], [-0.9, 2.66, 17.84], [-0.9, 1.12, 17.84], [-4.48, 6.44, 17.84], [-10.71, 0.03, 19.37], [-10.73, 3.77, 19.31], [-1.79, 1.85, 19.37], [-3.57, 5.65, 19.33], [-1.77, 4.9, 19.32], [-3.56, 2.63, 19.33], [-3.56, 1.1, 19.34], [-1.78, 6.43, 19.36], [-2.76, 7.53, 20.85], [-2.68, 3.7, 20.76], [-4.53, 1.91, 20.79], [-0.88, 5.68, 20.83], [-4.55, 4.85, 20.76], [-0.94, 2.62, 20.93], [-0.93, 1.11, 20.99], [-4.47, 6.37, 20.86], [-5.6, 1.05, 22.7], [-5.6, 3.71, 22.48], [-1.82, 1.86, 22.53], [-3.59, 5.38, 22.15], [-1.81, 4.8, 22.22], [-3.5, 2.58, 22.28], [-3.62, 1.08, 22.31], [-1.81, 6.31, 22.37], [-5.37, 0.0, 7.22], [-5.37, 3.78, 7.22], [-7.5, 1.89, 7.01], [-8.6, 5.67, 7.01], [-6.94, 4.91, 7.06], [-9.16, 2.65, 7.05], [-9.16, 1.13, 7.06], [-6.94, 6.43, 7.05], [-8.06, 0.0, 8.52], [-8.05, 3.78, 8.53], [-9.92, 1.89, 8.6], [-6.18, 5.67, 8.6], [-9.73, 4.91, 8.49], [-6.37, 2.65, 8.49], [-6.38, 1.13, 8.49], [-9.73, 6.43, 8.49], [-5.37, 0.0, 10.16], [-5.37, 3.78, 10.16], [-7.2, 1.89, 10.1], [-8.91, 5.67, 10.1], [-7.12, 4.91, 10.11], [-8.98, 2.66, 10.11], [-8.98, 1.13, 10.11], [-7.13, 6.44, 10.11], [-8.06, 0.0, 11.64], [-8.06, 3.78, 11.64], [-9.85, 1.89, 11.64], [-6.27, 5.67, 11.64], [-9.85, 4.9, 11.64], [-6.27, 2.66, 11.64], [-6.27, 1.12, 11.64], [-9.85, 6.44, 11.64], [-5.37, 0.0, 13.19], [-5.37, 3.78, 13.19], [-7.16, 1.89, 13.19], [-8.95, 5.67, 13.19], [-7.16, 4.9, 13.19], [-8.95, 2.66, 13.19], [-8.95, 1.12, 13.19], [-7.16, 6.44, 13.19], [-8.06, 0.0, 14.74], [-8.06, 3.78, 14.74], [-9.85, 1.89, 14.74], [-6.27, 5.67, 14.74], [-9.85, 4.9, 14.74], [-6.27, 2.66, 14.74], [-6.27, 1.12, 14.74], [-9.85, 6.44, 14.74], [-5.37, 0.0, 16.29], [-5.37, 3.78, 16.29], [-7.16, 1.89, 16.29], [-8.95, 5.67, 16.29], [-7.16, 4.9, 16.29], [-8.95, 2.66, 16.29], [-8.95, 1.12, 16.29], [-7.16, 6.44, 16.29], [-8.06, 0.0, 17.84], [-8.06, 3.78, 17.84], [-9.85, 1.89, 17.84], [-6.27, 5.67, 17.84], [-9.85, 4.9, 17.84], [-6.27, 2.66, 17.84], [-6.27, 1.12, 17.84], [-9.85, 6.44, 17.84], [-5.4, 7.5, 19.41], [-5.46, 3.85, 19.37], [-7.17, 1.87, 19.4], [-8.91, 5.71, 19.44], [-7.17, 4.92, 19.43], [-8.98, 2.69, 19.41], [-8.98, 1.16, 19.48], [-7.14, 6.44, 19.44], [-8.03, 0.34, 21.33], [-8.02, 3.65, 21.05], [-9.89, 1.98, 20.98], [-6.28, 5.78, 21.08], [-9.83, 4.98, 21.02], [-6.29, 2.69, 20.94], [-6.31, 1.17, 20.97], [-9.82, 6.5, 21.04], [-10.7, 0.1, 22.31], [-0.14, 3.83, 22.26], [-8.68, 2.68, 24.26], [-8.8, 5.68, 22.42], [-7.18, 4.9, 22.71], [-9.25, 2.84, 22.52], [-9.23, 1.34, 22.78], [-7.12, 6.42, 22.83], [-4.69, 1.67, 43.39], [-4.7, 5.04, 43.39], [-3.23, 7.16, 43.19], [-3.58, 3.36, 43.04], [-2.06, 4.82, 42.82], [-2.06, 1.89, 42.83], [-6.11, 5.28, 41.42], [-6.11, 1.44, 41.41], [-0.86, 5.16, 41.24], [-0.85, 1.57, 41.23], [-4.49, 7.14, 41.36], [-7.3, 3.36, 41.29], [-10.66, 3.36, 41.32], [-1.29, 7.14, 41.59], [-4.27, 3.36, 41.23], [-7.63, 7.14, 41.31], [-2.1, 4.94, 39.73], [-10.1, 5.6, 39.86], [-10.1, 1.12, 39.85], [-2.1, 1.78, 39.73], [-8.76, 3.37, 39.56], [-3.56, 7.14, 39.31], [-3.47, 3.36, 39.34], [-8.71, 7.14, 39.54], [-4.73, 1.79, 39.05], [-7.43, 1.13, 39.04], [-7.44, 5.59, 39.04], [-4.73, 4.93, 39.05], [-0.72, 1.47, 37.51], [-0.72, 5.25, 37.51], [-6.09, 1.47, 37.51], [-6.09, 5.25, 37.51], [-10.11, 3.36, 37.51], [-2.07, 7.14, 37.51], [-5.22, 7.14, 37.51], [-6.96, 3.36, 37.52], [-9.64, 7.14, 37.51], [-2.54, 3.36, 37.51], [-7.43, 1.14, 35.95], [-4.75, 1.81, 35.95], [-4.75, 4.92, 35.95], [-7.43, 5.59, 35.95], [-3.41, 7.14, 35.61], [-8.78, 3.36, 35.61], [-8.78, 7.14, 35.61], [-3.41, 3.36, 35.61], [-10.12, 5.59, 35.27], [-2.06, 4.92, 35.27], [-2.06, 1.81, 35.27], [-10.12, 1.13, 35.27], [-6.09, 5.25, 33.71], [-6.09, 1.47, 33.71], [-0.72, 5.25, 33.71], [-0.72, 1.47, 33.71], [-4.74, 7.14, 33.71], [-7.44, 3.36, 33.71], [-10.59, 3.36, 33.71], [-1.59, 7.14, 33.71], [-4.27, 3.36, 33.71], [-7.91, 7.14, 33.71], [-2.06, 4.92, 32.15], [-10.12, 5.59, 32.15], [-10.12, 1.13, 32.15], [-2.06, 1.81, 32.15], [-8.78, 3.36, 31.81], [-3.41, 7.14, 31.81], [-3.41, 3.36, 31.81], [-8.78, 7.14, 31.81], [-4.75, 1.81, 31.47], [-7.43, 1.14, 31.47], [-7.43, 5.59, 31.46], [-4.75, 4.91, 31.47], [-0.65, 1.44, 29.88], [-0.65, 5.29, 29.93], [-6.13, 1.48, 29.93], [-6.14, 5.23, 29.91], [-10.07, 3.37, 29.85], [-2.11, 7.14, 29.87], [-5.26, 7.14, 29.92], [-6.97, 3.36, 29.92], [-9.62, 7.16, 29.88], [-2.46, 3.31, 29.92], [-7.42, 1.17, 28.36], [-4.71, 1.78, 28.42], [-4.63, 4.85, 28.57], [-7.42, 5.63, 28.38], [-3.7, 7.01, 28.09], [-8.66, 3.46, 27.85], [-8.67, 7.17, 27.85], [-3.42, 3.34, 28.1], [-10.02, 5.56, 27.64], [-2.02, 4.98, 27.76], [-2.06, 1.73, 27.6], [-10.07, 1.18, 27.58], [-6.5, 5.48, 25.09], [-6.06, 1.59, 26.16], [-0.75, 5.15, 26.26], [-0.76, 1.55, 26.17], [-4.7, 7.11, 25.96], [-7.55, 3.45, 25.81], [-10.56, 3.36, 25.93], [-0.93, 7.12, 25.69], [-4.21, 3.3, 26.22], [-7.78, 7.24, 26.02], [-2.18, 4.81, 24.94], [-2.03, 1.84, 24.52], [-3.0, 7.02, 24.33], [-3.56, 3.35, 24.35], [-5.36, 2.27, 24.09], [-4.51, 5.04, 23.73]], "relaxed_positions_A": [[-0.0, 0.0, 7.22], [-10.74, 3.78, 7.22], [-2.13, 1.89, 7.01], [-3.23, 5.67, 7.01], [-1.57, 4.91, 7.06], [-3.79, 2.65, 7.05], [-3.79, 1.13, 7.06], [-1.57, 6.43, 7.05], [-2.69, 0.0, 8.52], [-2.68, 3.78, 8.53], [-4.55, 1.89, 8.6], [-0.81, 5.67, 8.6], [-4.36, 4.91, 8.49], [-1.0, 2.65, 8.49], [-1.01, 1.13, 8.49], [-4.36, 6.43, 8.49], [-0.0, 0.0, 10.16], [-0.0, 3.78, 10.16], [-1.83, 1.89, 10.1], [-3.54, 5.67, 10.1], [-1.75, 4.91, 10.11], [-3.61, 2.66, 10.11], [-3.61, 1.13, 10.11], [-1.76, 6.44, 10.11], [-2.69, 0.0, 11.64], [-2.69, 3.78, 11.64], [-4.48, 1.89, 11.64], [-0.9, 5.67, 11.64], [-4.48, 4.9, 11.64], [-0.9, 2.66, 11.64], [-0.9, 1.12, 11.64], [-4.48, 6.44, 11.64], [0.0, 0.0, 13.19], [0.0, 3.78, 13.19], [-1.79, 1.89, 13.19], [-3.58, 5.67, 13.19], [-1.79, 4.9, 13.19], [-3.58, 2.66, 13.19], [-3.58, 1.12, 13.19], [-1.79, 6.44, 13.19], [-2.69, 0.0, 14.74], [-2.69, 3.78, 14.74], [-4.48, 1.89, 14.74], [-0.9, 5.67, 14.74], [-4.48, 4.9, 14.74], [-0.9, 2.66, 14.74], [-0.9, 1.12, 14.74], [-4.48, 6.44, 14.74], [0.0, 0.0, 16.29], [0.0, 3.78, 16.29], [-1.79, 1.89, 16.29], [-3.58, 5.67, 16.29], [-1.79, 4.9, 16.29], [-3.58, 2.66, 16.29], [-3.58, 1.12, 16.29], [-1.79, 6.44, 16.29], [-2.69, 0.0, 17.84], [-2.69, 3.78, 17.84], [-4.48, 1.89, 17.84], [-0.9, 5.67, 17.84], [-4.48, 4.9, 17.84], [-0.9, 2.66, 17.84], [-0.9, 1.12, 17.84], [-4.48, 6.44, 17.84], [-10.71, 0.03, 19.38], [-10.72, 3.77, 19.33], [-1.79, 1.86, 19.38], [-3.57, 5.65, 19.34], [-1.77, 4.9, 19.32], [-3.56, 2.63, 19.33], [-3.56, 1.1, 19.34], [-1.77, 6.43, 19.36], [-2.75, 7.53, 20.87], [-2.68, 3.7, 20.78], [-4.53, 1.91, 20.8], [-0.87, 5.68, 20.84], [-4.54, 4.86, 20.77], [-0.94, 2.63, 20.94], [-0.93, 1.11, 20.98], [-4.46, 6.38, 20.86], [-5.58, 1.0, 22.73], [-5.62, 3.68, 22.54], [-1.82, 1.86, 22.55], [-3.59, 5.38, 22.17], [-1.79, 4.81, 22.23], [-3.49, 2.58, 22.3], [-3.61, 1.07, 22.32], [-1.79, 6.31, 22.38], [-5.37, 0.0, 7.22], [-5.37, 3.78, 7.22], [-7.5, 1.89, 7.01], [-8.6, 5.67, 7.01], [-6.94, 4.91, 7.06], [-9.16, 2.65, 7.05], [-9.16, 1.13, 7.06], [-6.94, 6.43, 7.05], [-8.06, 0.0, 8.52], [-8.05, 3.78, 8.53], [-9.92, 1.89, 8.6], [-6.18, 5.67, 8.6], [-9.73, 4.91, 8.49], [-6.37, 2.65, 8.49], [-6.38, 1.13, 8.49], [-9.73, 6.43, 8.49], [-5.37, 0.0, 10.16], [-5.37, 3.78, 10.16], [-7.2, 1.89, 10.1], [-8.91, 5.67, 10.1], [-7.12, 4.91, 10.11], [-8.98, 2.66, 10.11], [-8.98, 1.13, 10.11], [-7.13, 6.44, 10.11], [-8.06, 0.0, 11.64], [-8.06, 3.78, 11.64], [-9.85, 1.89, 11.64], [-6.27, 5.67, 11.64], [-9.85, 4.9, 11.64], [-6.27, 2.66, 11.64], [-6.27, 1.12, 11.64], [-9.85, 6.44, 11.64], [-5.37, 0.0, 13.19], [-5.37, 3.78, 13.19], [-7.16, 1.89, 13.19], [-8.95, 5.67, 13.19], [-7.16, 4.9, 13.19], [-8.95, 2.66, 13.19], [-8.95, 1.12, 13.19], [-7.16, 6.44, 13.19], [-8.06, 0.0, 14.74], [-8.06, 3.78, 14.74], [-9.85, 1.89, 14.74], [-6.27, 5.67, 14.74], [-9.85, 4.9, 14.74], [-6.27, 2.66, 14.74], [-6.27, 1.12, 14.74], [-9.85, 6.44, 14.74], [-5.37, 0.0, 16.29], [-5.37, 3.78, 16.29], [-7.16, 1.89, 16.29], [-8.95, 5.67, 16.29], [-7.16, 4.9, 16.29], [-8.95, 2.66, 16.29], [-8.95, 1.12, 16.29], [-7.16, 6.44, 16.29], [-8.06, 0.0, 17.84], [-8.06, 3.78, 17.84], [-9.85, 1.89, 17.84], [-6.27, 5.67, 17.84], [-9.85, 4.9, 17.84], [-6.27, 2.66, 17.84], [-6.27, 1.12, 17.84], [-9.85, 6.44, 17.84], [-5.4, 7.5, 19.43], [-5.46, 3.84, 19.38], [-7.17, 1.88, 19.41], [-8.91, 5.71, 19.46], [-7.17, 4.91, 19.44], [-8.98, 2.69, 19.42], [-8.98, 1.16, 19.47], [-7.14, 6.44, 19.45], [-8.02, 0.33, 21.37], [-8.02, 3.66, 21.09], [-9.88, 1.97, 20.99], [-6.26, 5.78, 21.12], [-9.82, 4.98, 21.04], [-6.29, 2.69, 20.95], [-6.31, 1.17, 20.98], [-9.81, 6.51, 21.05], [-10.72, 0.08, 22.32], [-0.13, 3.83, 22.28], [-8.73, 2.73, 24.36], [-8.8, 5.7, 22.46], [-7.19, 4.92, 22.74], [-9.24, 2.84, 22.55], [-9.25, 1.33, 22.77], [-7.12, 6.43, 22.86], [-4.7, 1.66, 43.42], [-4.71, 5.04, 43.42], [-3.24, 7.15, 43.22], [-3.59, 3.36, 43.08], [-2.07, 4.82, 42.86], [-2.07, 1.89, 42.86], [-6.12, 5.27, 41.45], [-6.12, 1.44, 41.44], [-0.87, 5.15, 41.27], [-0.86, 1.56, 41.26], [-4.5, 7.14, 41.39], [-7.31, 3.36, 41.32], [-10.67, 3.36, 41.35], [-1.3, 7.14, 41.63], [-4.28, 3.35, 41.26], [-7.64, 7.14, 41.34], [-2.11, 4.94, 39.76], [-10.11, 5.59, 39.89], [-10.11, 1.12, 39.88], [-2.11, 1.78, 39.76], [-8.77, 3.36, 39.59], [-3.57, 7.14, 39.34], [-3.48, 3.36, 39.37], [-8.72, 7.14, 39.57], [-4.74, 1.78, 39.08], [-7.44, 1.12, 39.07], [-7.45, 5.59, 39.07], [-4.74, 4.93, 39.08], [-0.73, 1.46, 37.54], [-0.73, 5.25, 37.54], [-6.1, 1.46, 37.54], [-6.1, 5.25, 37.54], [-10.12, 3.35, 37.54], [-2.08, 7.14, 37.54], [-5.23, 7.14, 37.54], [-6.97, 3.36, 37.55], [-9.65, 7.14, 37.55], [-2.55, 3.35, 37.54], [-7.44, 1.13, 35.98], [-4.76, 1.8, 35.99], [-4.76, 4.91, 35.98], [-7.44, 5.58, 35.98], [-3.42, 7.14, 35.64], [-8.79, 3.36, 35.64], [-8.79, 7.14, 35.64], [-3.42, 3.36, 35.64], [-10.13, 5.58, 35.3], [-2.07, 4.91, 35.3], [-2.07, 1.8, 35.3], [-10.13, 1.13, 35.3], [-6.1, 5.25, 33.74], [-6.1, 1.46, 33.74], [-0.73, 5.25, 33.74], [-0.73, 1.47, 33.74], [-4.75, 7.14, 33.74], [-7.45, 3.36, 33.74], [-10.6, 3.36, 33.74], [-1.6, 7.14, 33.74], [-4.28, 3.35, 33.74], [-7.92, 7.13, 33.74], [-2.07, 4.91, 32.18], [-10.13, 5.58, 32.18], [-10.13, 1.13, 32.18], [-2.07, 1.8, 32.18], [-8.79, 3.36, 31.84], [-3.42, 7.14, 31.84], [-3.42, 3.36, 31.84], [-8.79, 7.14, 31.84], [-4.76, 1.8, 31.5], [-7.44, 1.13, 31.5], [-7.44, 5.58, 31.5], [-4.76, 4.91, 31.5], [-0.66, 1.44, 29.92], [-0.67, 5.27, 29.97], [-6.13, 1.48, 29.96], [-6.15, 5.23, 29.95], [-10.08, 3.36, 29.87], [-2.12, 7.14, 29.88], [-5.27, 7.14, 29.94], [-6.98, 3.35, 29.94], [-9.62, 7.16, 29.9], [-2.47, 3.3, 29.95], [-7.43, 1.16, 28.38], [-4.73, 1.78, 28.44], [-4.64, 4.85, 28.6], [-7.43, 5.63, 28.4], [-3.7, 7.01, 28.12], [-8.66, 3.46, 27.9], [-8.68, 7.16, 27.88], [-3.43, 3.33, 28.12], [-10.04, 5.55, 27.67], [-2.03, 4.96, 27.78], [-2.07, 1.73, 27.61], [-10.08, 1.18, 27.61], [-6.48, 5.46, 25.15], [-6.08, 1.58, 26.18], [-0.76, 5.14, 26.29], [-0.76, 1.54, 26.2], [-4.7, 7.1, 25.97], [-7.56, 3.45, 25.84], [-10.57, 3.35, 25.93], [-0.94, 7.11, 25.72], [-4.24, 3.32, 26.24], [-7.79, 7.23, 26.04], [-2.18, 4.8, 24.96], [-2.04, 1.83, 24.54], [-3.01, 7.01, 24.36], [-3.56, 3.34, 24.39], [-5.35, 2.25, 24.1], [-4.51, 5.03, 23.74]], "largest_force_eV_per_A": 0.062}, "notes_on_the_results": {"warnings": ["La₂Hf₂O₇'s bare levels, and so the dipole, are those of its partly filled plane, and may be far from a real surface's. So may the line-up, where the crystals hardly bond.", "The joined cell has rearranged, moving an atom of Li in LiO by 2.6 Å, and another search could end elsewhere.", "The crystals have begun to react or mix, and the values include that. These atoms have lost at least half of their shortest bonds to their own crystal, and are bonded to the other: 1 Li of LiO (from O to O)."]}, "run_times": ["structure search with the learned potential PET-MAD and D3 (286 atoms): 1,233 s on 16 vCPUs (Intel Xeon).", "r²SCAN+rVV10 potentials and edges of a bulk crystal in our DFT code, 2 runs (8 to 22 atoms): 4 to 9 s each on 16 vCPUs (AMD EPYC).", "HSE06 band edges of a bulk crystal in our DFT code (8 atoms): 3 s on 16 vCPUs (AMD EPYC).", "HSE06 band edges of a bulk crystal in our DFT code (22 atoms): 20 s on 60 vCPUs (AMD EPYC).", "r²SCAN+rVV10 relaxation of a slab in our DFT code, 3 runs (110 to 286 atoms): 85 to 747 s each on 16 vCPUs (Intel Xeon).", "r²SCAN+rVV10 single point of a slab in our DFT code, 3 runs (110 to 286 atoms): 78 to 343 s each on 16 vCPUs (Intel Xeon)."]}